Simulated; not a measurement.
{"formula": "In4Ge", "space_group": "C2/m", "property": "plasma frequency and Fermi velocity", "method": {"name": "r²SCAN", "program": "The DFT code and BoltzTraP2 26.3.1", "known_error": "In our tests on 28 metals, its plasma frequencies missed the measured ones by 13% in the median and were mostly too high, most of all in the magnets Fe and FeSn, at 1.7 and 2.6 times the measured."}, "notes": ["BoltzTraP2 interpolated the bands from 3472 irreducible k-points. The sums over the Fermi surface are at 300 K, without spin–orbit coupling. The plasma frequency is Drude's, unscreened. All electrons are taken to have one mean free path λ, which isn't calculated. Correlations that make electrons heavier are left out."], "caution": "The crystal's structure or ground state is in some doubt; see the notes after the results.", "structure": {"cell": {"a": 5.563, "b": 3.271, "c": 13.84, "beta": 90.82}, "sites": [["In", "4i", 0.1638, 0.5, 0.6023], ["In", "4i", 0.3417, 0, 0.176], ["Ge", "2a", 0, 0, 0]], "relaxed_in": "r²SCAN", "starting_structure": "a guess, made by putting other elements into another crystal's structure, and relaxing or resizing it with learned potentials"}, "values": {"plasma_frequency_eV": 8.44, "rms_fermi_velocity_1e5_m_per_s": 13.3, "resistivity_times_mean_free_path_1e-16_ohm_m2": 9.63, "lowest_plasma_frequency_eV": 7.98, "highest_plasma_frequency_eV": 8.67, "resistivity_times_mean_free_path_along_best_axis_1e-16_ohm_m2": 9.05, "resistivity_times_mean_free_path_along_worst_axis_1e-16_ohm_m2": 11.0}, "ground_state": {"method": "r²SCAN", "program": "dft", "energy_above_hull_meV_per_atom": 129, "magnetic_order": "none"}, "notes_on_the_results": {"notes": ["The plasma frequency is 8.67 eV at 2° from a, 8.65 along b and 7.98 at 2° from the normal to the ab plane, with a root mean square of 8.44. On their own k-mesh, these sums have 0.39 states per eV and atom at the Fermi level.", "The resistivity times λ is 9.05 × 10⁻¹⁶ Ω m² along a, 9.09 along b and 11.0 normal to the ab plane, with a harmonic mean of 9.63.", "The remaining notes are on the crystal's structure and ground state.", "The crystal's relaxation moved far from the starting structure.", "Started from a learned potential's guess instead, DFT relaxes the crystal into another form, with space group C2/m and 25.28 Å³ per atom, which is 40 meV per atom lower, and which the energy above the hull doesn't count."]}, "run_times": {"this_property": ["r²SCAN single point with band energies (5 atoms, 384 k-points, bands at 162 k-points): 18 s on 4 vCPUs (AMD EPYC).", "r²SCAN single point with band energies, 7 runs (5 atoms, 384 k-points): from 8 s (bands at 320 k-points) to 30 s (bands at 1,736 k-points) on 16 vCPUs (AMD EPYC), summing to 2.0 min.", "BoltzTraP2, band interpolation and Boltzmann transport, 3 runs (5 atoms, 6 bands): from 12 s (162 irreducible k-points) to 16 s (1,234 irreducible k-points) on 4 vCPUs (AMD EPYC), summing to 40 s.", "BoltzTraP2, band interpolation and Boltzmann transport (5 atoms, 6 bands, 3,472 irreducible k-points): 40 s on 32 vCPUs (AMD EPYC).", "Together these used 57 vCPU-minutes."]}}